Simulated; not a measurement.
{"subject": "a clean grain boundary", "material": "Ge (diamond)", "boundary": "Σ5 (001) twist boundary", "method": "Plane-wave PAW DFT in our DFT code, at 0 K, without vibrations or spin–orbit coupling. The cell is a periodic bicrystal of 116 atoms, with two equivalent boundaries about 17 Å apart. r²SCAN relaxed its atoms (to 0.01 eV/Å, from a shaken start in place of the program's test for saddles) and its third vector, with the other two held at r²SCAN's bulk lattice. The boundary's energy is the bicrystal's excess over the perfect crystal, on the same k-points in the plane. The work of separation is the energy to part one boundary into two faces in the same repeat, so it has no plastic work and no larger reconstruction. The faces are as the cut leaves them, and may keep part of the boundary. r²SCAN relaxed the faces on a coarser mesh, and their energy is on the bicrystal's. The values in HSE06 and PBEsol are single points on r²SCAN's structures, scaled evenly to each method's own bulk volume. The bicrystal's mesh has 8 k-points (4 in HSE06), a Gaussian smearing of 0.01 eV is extrapolated to none, and the smooth cutoff's middle is 450 eV in r²SCAN, 300 eV in HSE06 and 450 eV in PBEsol. The search for lower electronic states was on for these energies.", "search": "Potentials only proposed the structures. 3,742 trials, many with annealing, varied the grains' slide and the boundary's number of atoms, in repeats of up to 2 coincidence cells. Most ran on Tersoff's and Kumagai's potentials for silicon, scaled to this lattice, and the learned potential PET-MAD ranked the best. The first two searches, which were independent, did not end on the same energy. r²SCAN relaxed 4 candidates, and this is the lowest that ended soundly, or the simplest within 0.003 J/m² plus 0.7% of it. The cut is the weakest that the potential found among 77 flat and wavy ones.", "lab_check": "Our energies of semiconductors' boundaries have no lab check, as we found no usable measurement in Si or Ge.", "our_tests": "These are of samples from all our crystals. Of 62 boundaries searched again, about three times as long and from other seeds, 4 fell by 3 to 5% in energy and no other by over 1%. In 30, grains 1.7 times as thick changed the energy by 1.3% on average (at most 6.5%), and the excess volume by 0.03 Å (10% of its mean). Relaxing 13 again, with no symmetry and the program's own tolerances and test for saddles, left 12 within 0.5%, while one grain of the other transformed. On six, VASP's r²SCAN was within 3% of our DFT code's in the work of separation, and in the energy within 4%, or 0.003 J/m² for a twin of 0.02.", "doubts": ["Its work of separation is an upper bound, as a larger repeat or a further search may find a weaker cut.", "Some of these results are doubtful; see the notes after them."], "geometry": {"disorientation_deg": 36.9, "lower_grain's_directions": {"x": "[310]", "y": "[-130]"}, "r²SCAN_lattice_constants_A": [5.677, 5.677, 5.677], "in_series": ["twist on (001), at 36.9° (the twist angle)"]}, "boundary_energy_J_m2": {"r²SCAN": 0.716, "HSE06": 0.717, "PBEsol": 0.603}, "work_of_separation_J_m2": {"r²SCAN": 1.61, "HSE06": 1.59, "PBEsol": 1.47}, "agreement": "The methods agree on the sign of the boundary's energy, and span 16% of r²SCAN's value. The methods agree on the sign of the work of separation, and span 9% of r²SCAN's value.", "r²SCAN_plain_faces": {"about": "r²SCAN relaxed the perfect crystal's slab, 14 Å thick or more and in its smallest repeat, at the flat cut on this plane that the potential found weakest. Where the grains' planes differ, it's the mean of their two slabs. They weren't rebuilt, and here lie well above the faces that the boundary's own cut leaves. The work to those faces is the work of that cleaving less the boundary's energy.", "work_of_cleaving_the_perfect_crystal_J_m2": 3.2, "work_of_separation_to_those_faces_J_m2": 2.49}, "r²SCAN_form": {"about": "A bond joins atoms within 3.07 Å. An atom is disturbed if its nearest shells, of twelve or more atoms, lie, as a root mean square, over a tenth of the shortest bond from their places in either grain. A hole's radius is the distance from its middle to the nearest nucleus. Counts are for one boundary.", "excess_volume_A3_per_A2": 0.38, "repeat_in_coincidence_cells": 1, "repeat's_area_A2": 80.6, "the_boundary's_plane_is": "no mirror or glide plane", "disturbed_atoms_per_nm2": 42.2, "net_bonds_missing_per_nm2": 0.0, "bonds_cut_in_separation_per_nm2": 9.9, "shortest_distances_A": {"bicrystal": {"Ge–Ge": 2.43}, "bulk": {"Ge–Ge": 2.46}}, "roomiest_hole's_radius_A": {"bicrystal": 3.23, "bulk": 2.46}}, "r²SCAN_sites": {"about": "The 11 most disturbed of the boundary's unlike sites, and then the bulk's.", "columns": ["element", "height_over_the_boundary_A", "in_each_repeat", "bonds", "shortest_bond_A", "mean_bond_A", "voronoi_volume_A3", "bader_charge_e"], "rows": [["Ge", 0.16, 4, 4, 2.45, 2.53, 25.2, 0.02], ["Ge", 2.16, 4, 4, 2.45, 2.48, 23.4, 0.0], ["Ge", 0.82, 4, 4, 2.44, 2.49, 23.2, -0.01], ["Ge", 1.92, 4, 4, 2.44, 2.52, 26.6, -0.01], ["Ge", 3.34, 4, 4, 2.46, 2.49, 24.7, 0.02], ["Ge", 2.23, 2, 4, 2.43, 2.45, 21.9, -0.01], ["Ge", 3.53, 4, 4, 2.43, 2.45, 22.8, -0.01], ["Ge", 3.49, 2, 4, 2.45, 2.45, 22.4, -0.02], ["Ge", 4.92, 4, 4, 2.43, 2.46, 22.5, -0.01], ["Ge", 4.79, 2, 4, 2.46, 2.47, 23.1, 0.02], ["Ge", 4.87, 4, 4, 2.45, 2.46, 22.9, 0.02], ["Ge", "bulk", null, 4, 2.46, 2.46, 22.9, 0.0]]}, "band_edges_eV": {"about": "The bicrystal's levels are of its sampled k-points alone, which can miss their extremes by tenths of an eV, and a level within about 0.05 eV of an edge can't be told from it. The grains' edges are the perfect crystal's, aligned by the potentials at the atoms in their middles, and where the grains differ, the edge nearer to midgap is taken, and their offset alone narrows the cell's gap. A level beyond its edge, or a gap wider than the crystal's, comes from that sampling or the thin grains, and means only that no level was found in the gap there.", "r²SCAN": {"gap": 0.47, "the_perfect_crystal's_gap": 0.35, "highest_filled_level_over_the_valence_edge": -0.27, "lowest_empty_level_over_the_conduction_edge": -0.15}, "HSE06": {"gap": 0.75, "the_perfect_crystal's_gap": 0.71, "highest_filled_level_over_the_valence_edge": -0.26, "lowest_empty_level_over_the_conduction_edge": -0.22}}, "r²SCAN_other_forms": [{"repeat_in_coincidence_cells": 1, "boundary_energy_J_m2": 0.726, "excess_volume_A3_per_A2": -0.19}, {"repeat_in_coincidence_cells": 2, "boundary_energy_J_m2": 0.739, "excess_volume_A3_per_A2": 0.12}], "r²SCAN_structure": {"about": "The relaxed bicrystal, in Cartesian Å. One boundary lies at z = 16.90, and the other at about 0.", "cell": [[8.976, 0.0, 0.0], [0.0, 8.976, 0.0], [-0.901, -2.692, 33.693]], "atoms": ["Ge 8.18 6.56 0.21", "Ge 1.70 0.62 0.22", "Ge 6.87 8.68 0.87", "Ge 3.01 7.48 0.87", "Ge 1.16 6.33 1.97", "Ge 8.72 0.85 1.98", "Ge 3.81 3.03 2.21", "Ge 6.06 4.15 2.21", "Ge 4.94 8.08 2.28", "Ge 7.67 2.66 3.39", "Ge 2.20 4.52 3.39", "Ge 0.45 8.07 3.54", "Ge 4.12 0.98 3.58", "Ge 5.76 6.20 3.59", "Ge 0.44 3.59 4.84", "Ge 2.27 0.02 4.92", "Ge 7.62 7.15 4.92", "Ge 3.93 5.41 4.97", "Ge 5.94 1.77 4.97", "Ge 1.33 1.80 6.30", "Ge 4.93 3.60 6.32", "Ge 8.54 5.37 6.33", "Ge 6.75 -0.04 6.37", "Ge 3.13 7.22 6.39", "Ge 3.13 2.69 7.73", "Ge 8.54 0.89 7.75", "Ge 6.72 4.50 7.76", "Ge 1.34 6.29 7.79", "Ge 4.95 8.07 7.79", "Ge 4.03 0.90 9.16", "Ge 7.63 2.69 9.16", "Ge 2.26 4.48 9.19", "Ge 0.43 8.09 9.20", "Ge 5.84 6.29 9.22", "Ge 5.85 1.76 10.56", "Ge 2.23 0.04 10.57", "Ge 0.43 3.60 10.61", "Ge 4.04 5.38 10.63", "Ge 7.64 7.17 10.64", "Ge 3.04 7.20 11.98", "Ge 5.05 3.56 11.98", "Ge 1.36 1.82 12.02", "Ge 6.71 -0.02 12.03", "Ge 8.53 5.38 12.10", "Ge 3.21 2.77 13.36", "Ge 4.86 -0.98 13.37", "Ge 8.52 0.90 13.41", "Ge 1.31 6.31 13.56", "Ge 6.77 4.46 13.56", "Ge 4.03 0.90 14.67", "Ge 5.16 5.94 14.74", "Ge 2.92 4.82 14.74", "Ge 0.26 -0.85 14.97", "Ge 7.82 2.65 14.98", "Ge 5.96 1.50 16.07", "Ge 2.11 0.29 16.07", "Ge 7.27 -0.62 16.73", "Ge 0.80 2.41 16.73", "Ge 2.52 4.13 17.06", "Ge 5.55 6.64 17.06", "Ge 3.43 -1.03 17.72", "Ge 4.64 2.82 17.72", "Ge 5.79 4.67 18.82", "Ge 2.29 6.10 18.82", "Ge 7.97 -0.22 19.05", "Ge 0.11 2.02 19.05", "Ge 4.04 0.90 19.13", "Ge 0.48 7.15 20.23", "Ge 7.59 3.63 20.23", "Ge 4.04 5.39 20.38", "Ge 5.92 0.07 20.43", "Ge 2.16 1.72 20.43", "Ge -0.45 5.39 21.68", "Ge 3.11 3.58 21.76", "Ge 4.97 7.19 21.76", "Ge 6.71 1.90 21.82", "Ge 1.37 -0.11 21.82", "Ge 1.33 4.51 23.16", "Ge 6.75 6.26 23.16", "Ge -0.45 0.90 23.18", "Ge 4.89 2.71 23.22", "Ge 3.19 -0.91 23.22", "Ge 0.46 2.70 24.60", "Ge 7.62 -0.90 24.61", "Ge 5.83 4.49 24.61", "Ge 2.25 6.28 24.61", "Ge 4.04 0.90 24.63", "Ge 4.04 5.39 26.01", "Ge 2.25 1.79 26.03", "Ge 5.83 0.00 26.03", "Ge 7.62 3.58 26.04", "Ge 0.46 -1.79 26.03", "Ge 3.19 3.57 27.42", "Ge 4.89 -1.78 27.42", "Ge -0.45 5.39 27.46", "Ge 6.75 1.78 27.48", "Ge 1.33 0.02 27.48", "Ge 1.37 4.38 28.82", "Ge 6.71 6.39 28.82", "Ge 4.97 2.71 28.88", "Ge 3.11 -0.91 28.88", "Ge -0.45 0.90 28.96", "Ge 5.92 4.56 30.21", "Ge 2.16 6.21 30.21", "Ge 4.04 0.90 30.26", "Ge 0.48 2.66 30.41", "Ge 7.59 -0.86 30.41", "Ge 4.04 5.39 31.51", "Ge 7.97 4.26 31.59", "Ge 0.11 -2.47 31.59", "Ge 2.29 1.61 31.82", "Ge 5.79 0.19 31.82", "Ge 3.44 3.46 32.92", "Ge 4.64 -1.66 32.92", "Ge 2.52 -0.35 33.58", "Ge 5.55 2.15 33.58"]}, "notes_on_the_results": {"doubts": ["In r²SCAN and HSE06 the cleaved cell is spin-polarised."]}, "run_times": ["search for the boundary's low forms, on Tersoff's potential for silicon (in LAMMPS) and the learned potential PET-MAD, 2 runs: 1,328 to 1,656 s each on 16 vCPUs (AMD EPYC, Intel Xeon).", "search for the boundary's low forms, on Kumagai's potential for silicon (in LAMMPS) and the learned potential PET-MAD, 2 runs: 1,311 to 1,702 s each on 16 vCPUs (AMD EPYC).", "r²SCAN relaxation of the bulk, in our DFT code (2 atoms): 6 s on 16 vCPUs (AMD EPYC).", "r²SCAN relaxation of one form of the boundary, with single points of it and of the perfect crystal, in our DFT code, 3 runs (116 atoms): 187 to 283 s each on 16 vCPUs (AMD EPYC).", "r²SCAN relaxation of one form of the boundary, with single points of it and of the perfect crystal, in our DFT code (226 atoms): 728 s on 32 vCPUs (Intel Xeon).", "r²SCAN single points of the bicrystal and the perfect crystal, in our DFT code, 3 runs (116 to 226 atoms): 24 to 32 s each on one H100.", "search for the weakest cut, on the learned potential PET-MAD (116 atoms): 157 s on 16 vCPUs (Intel Xeon).", "r²SCAN relaxation and single point of the cleaved cell, in our DFT code (116 atoms): 105 s on one H100.", "HSE06 relaxation of the bulk, in our DFT code (2 atoms): 26 s on 16 vCPUs (AMD EPYC).", "HSE06 single points of the bicrystal and the perfect crystal, in our DFT code (116 atoms): 43 s on one H100.", "HSE06 single point of the cleaved cell, in our DFT code (116 atoms): 102 s on one H100.", "PBEsol relaxation of the bulk, in our DFT code (2 atoms): 5 s on 16 vCPUs (AMD EPYC).", "PBEsol single points of the bicrystal and the perfect crystal, in our DFT code (116 atoms): 19 s on one H100.", "PBEsol single point of the cleaved cell, in our DFT code (116 atoms): 29 s on one H100.", "search for the perfect crystal's weakest flat cut, on the learned potential PET-MAD (10 atoms): 17 s on 8 vCPUs (AMD EPYC).", "r²SCAN relaxation and single point of the cleaved cell, in our DFT code (10 atoms): 70 s on 8 vCPUs (AMD EPYC)."]}